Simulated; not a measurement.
{"formula": "Cs3AtO4", "space_group": "Imm2", "property": "relaxed structure and formation energy", "method": {"name": "r²SCAN+rVV10", "program": "our DFT code", "known_error": "On compounds with a large volume per atom in our tests, it missed measured formation enthalpies by 0.06 eV per atom and volumes by 1.7% on average."}, "notes": ["A learned potential took the relaxation's first steps, and DFT finished it. No distortion of lower symmetry was looked for, except any that an order of spins or orbitals brings, so the crystal may be unstable against one.", "The values with spin–orbit coupling rest on a further run, with no atom moved. All the others leave it out. In our tests on six compounds, our DFT code and VASP differed by 0.01 eV per atom on average in the coupling's effect on the formation energy.", "The hull is built from a list of measured and predicted phases of these elements, in the same method. Most of those were relaxed by a learned potential and then loosely by DFT, which in a few left the potential's cell as it was.", "A label such as Cs1 counts that element's sites, in the structure's order.", "The formation energy is relative to bcc Cs, solid At₂ (a calculated form, as the solid has never been made) and O₂ molecules.", "Our list of phases has no other structure of this formula, so none was compared.", "Nearly all the compounds of At from which the hull is built are copies of like elements' compounds, so a missing competing phase is likelier than usual.", "Spin–orbit coupling, left out unless a result names it, is strong in At. In our r²SCAN tests it raised four astatides' formation energies by 0.2 eV per At atom, lowered KAtF₄'s by as much, and narrowed the astatides' gaps by up to 0.9 eV.", "Astatine has no stable isotope, so this crystal is radioactive.", "The gap in r²SCAN+rVV10 is typically 20 to 30% too narrow, by our tests.", "With spin–orbit coupling a gap in r²SCAN+rVV10 is usually too narrow, so it needn't be nearer the real one than the gap without."], "structure": {"cell": {"a": 6.486, "b": 9.969, "c": 6.239}, "sites": [["Cs", "2a", 0, 0, 0], ["Cs", "4d", 0, 0.2473, 0.4685], ["At", "2b", 0, 0.5, 0.9679], ["O", "4c", 0.2688, 0, 0.6655], ["O", "4d", 0, 0.2939, 0.9464]], "relaxed_in": "r²SCAN+rVV10", "before_relaxation": {"source": "a guess, made by putting other elements into another crystal's structure, with its cell estimated from like compounds, by learned potentials and a fit to DFT's volumes", "space_group": "Imm2", "cell": {"a": 6.578, "b": 9.941, "c": 6.321}, "sites": [["Cs", "2a", 0, 0, 0], ["Cs", "4d", 0, 0.2478, 0.4739], ["At", "2b", 0, 0.5, 0.9736], ["O", "4c", 0.2651, 0, 0.667], ["O", "4d", 0, 0.2926, 0.9513]]}}, "values": {"formation_energy_eV_per_atom": -1.216, "energy_above_hull_meV_per_atom": 33, "band_gap_eV": 2.36, "gap_is_direct": false, "least_direct_gap_eV": 2.4, "density_g_per_cm3": 5.54, "volume_Å3_per_atom": 25.22, "magnetic_order": "none", "formation_energy_with_spin_orbit_eV_per_atom": -1.148, "band_gap_with_spin_orbit_eV": 2.21, "least_direct_gap_with_spin_orbit_eV": 2.25, "dimensions_of_bonding": 3, "is_polar": true, "nearest_neighbours_Å": {"At–O": 1.94, "Cs–O": 2.72}, "neighbours": {"Cs1": "4 O (2 at 2.72 and 2 at 2.95 Å) [CsO₄, all to one side, with angles of 80, 85 and 167°]", "Cs2": "8 O at 3.02 to 3.49 Å, 1 Cs at 3.82 Å and 4 At (2 at 4.01 and 2 at 4.07 Å)", "At": "4 O (2 at 1.94 and 2 at 2.06 Å) and 8 Cs (4 at 4.01 and 4 at 4.07 Å)", "O1": "1 At at 1.94 Å and 5 Cs (1 at 2.72, 2 at 3.26 and 2 at 3.49 Å)", "O2": "1 At at 2.06 Å and 5 Cs at 2.95 to 3.29 Å"}, "lowest_mixture_of_other_formulas": [{"formula": "Cs5AtO6", "space_group": "C2/m", "share_of_atoms": 0.75, "formation_energy_eV_per_atom": -1.282, "structure_is_by_analogy": true}, {"formula": "CsAtO3", "space_group": "R3m", "share_of_atoms": 0.208, "formation_energy_eV_per_atom": -1.054, "structure_is_by_analogy": true}, {"formula": "CsAt", "space_group": "Pm-3m", "share_of_atoms": 0.042, "formation_energy_eV_per_atom": -1.614, "structure_is_by_analogy": true}], "energy_above_that_mixture_meV_per_atom": 33}, "notes_on_the_results": {"notes": ["The relaxed crystal is itself among the listed phases, one built by analogy with a form of Cs₃IO₄.", "No moments survive from a start with parallel spins.", "The band gap is indirect, from the zone-boundary point k = (0.5, 0.5, 0) to a point near k = (0.44, 0.07, 0). At their nearest, the two edges' k-points lie 0.28 Å⁻¹ apart. The least direct gap lies at the zone-boundary point k = (0.5, 0.5, 0). Here k is in the reciprocal axes of the conventional cell."]}, "run_times": {"relaxation_and_ground_state": ["The learned potential PET-MAD, first guess at the structure, which DFT may not use (8 atoms): 13 s on 4 vCPUs (Intel Xeon).", "Our DFT code, r²SCAN+rVV10 single point, 3 runs (8 atoms): from 24 s (32 k-points) to 65 s (48 k-points, spin-polarised) on 4 vCPUs (Intel Xeon), summing to 2.1 min.", "Our DFT code, r²SCAN+rVV10 relaxation (8 atoms, 48 k-points, 9 steps): 3.4 min on 4 vCPUs (Intel Xeon).", "Our DFT code, r²SCAN+rVV10 single point with band energies, 3 runs (8 atoms, 48 k-points): from 37 s (bands at 11 k-points) to 45 s (bands at 45 k-points) on 4 vCPUs (Intel Xeon), summing to 2.0 min.", "Our DFT code, r²SCAN+rVV10+SOC single point with band energies, 2 runs (8 atoms, 32 k-points): 20 s (bands at 9 k-points) and 1.9 min (with a search for the band edges over many further k-points) on 16 vCPUs (Intel Xeon).", "Together these used 66 vCPU-minutes."]}}